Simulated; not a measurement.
{"series": "The (10-10) films of VSi2 (C40) with both faces ending in Si that, as cut, lies 0.64 Å above the next layer, of Si", "what_changes": "the thickness", "about": "These values are gathered from the members' own records, and the series may have further members that aren't given here. A pair of members is compared in the methods that have both. The methods disagree on it if two put it in opposite orders, each by more than any stated margin, and it's otherwise too close to tell if one is within that margin. Signs are counted likewise. A percentage is null where the mean size is within the margin. Agreement between methods doesn't show that they're right.", "quantities": [{"quantity": "the ballistic conductance per area along [1-210], in 1/(fΩ m²)", "methods_and_checks": ["Plane-wave DFT in VASP, for perfect, free-standing cuts through the crystal, relaxed in r²SCAN in their shortest repeat, and scaled to each other method's lattice. Sizes are nominal. The ballistic conductance counts the open channels at 300 K, and isn't a resistivity. It hasn't been checked against measurements."], "members": [{"member": "0.35 nm, of V2Si6", "note": "It has moments in r²SCAN, unlike the bulk in these runs. r²SCAN tends to overestimate a metal's moments, so they may be too large or spurious. The methods differ by over half on the largest moment, which is part of their spread.", "r²SCAN": 0.612, "PBEsol": 0.798, "RPBE": 0.655}, {"member": "0.74 nm, of V5Si12", "r²SCAN": 0.265, "PBEsol": 0.275, "RPBE": 0.255}, {"member": "1.13 nm, of V8Si18", "note": "It has moments in r²SCAN, unlike the bulk in these runs. r²SCAN tends to overestimate a metal's moments, so they may be too large or spurious. The methods differ by over half on the largest moment, which is part of their spread.", "r²SCAN": 0.26, "PBEsol": 0.336, "RPBE": 0.272}], "agreement": {"margin": 0.01, "all methods": {"on_each_member's_sign": {"agree": 3, "disagree": 0}, "on_each_pair's_order": {"agree": 2, "disagree": 0, "too_close_to_tell": 1}}, "PBEsol against r²SCAN": {"on_each_member's_sign": {"agree": 3, "disagree": 0}, "on_each_pair's_order": {"agree": 2, "disagree": 0, "too_close_to_tell": 1}, "mean_difference": 0.0907, "mean_absolute_difference_as_percent_of_the_mean_size": 23.9, "mean_absolute_difference_in_changes_between_members_as_percent_of_their_mean_size": 50.0}, "RPBE against r²SCAN": {"on_each_member's_sign": {"agree": 3, "disagree": 0}, "on_each_pair's_order": {"agree": 2, "disagree": 0, "too_close_to_tell": 1}, "mean_difference": 0.015, "mean_absolute_difference_as_percent_of_the_mean_size": 5.7, "mean_absolute_difference_in_changes_between_members_as_percent_of_their_mean_size": 15.1}}}, {"quantity": "the ballistic conductance per area along [0001], in 1/(fΩ m²)", "methods_and_checks": ["Plane-wave DFT in VASP, for perfect, free-standing cuts through the crystal, relaxed in r²SCAN in their shortest repeat, and scaled to each other method's lattice. Sizes are nominal. The ballistic conductance counts the open channels at 300 K, and isn't a resistivity. It hasn't been checked against measurements."], "members": [{"member": "0.35 nm, of V2Si6", "note": "It has moments in r²SCAN, unlike the bulk in these runs. r²SCAN tends to overestimate a metal's moments, so they may be too large or spurious. The methods differ by over half on the largest moment, which is part of their spread.", "r²SCAN": 0.71, "PBEsol": 0.47, "RPBE": 0.703}, {"member": "0.74 nm, of V5Si12", "r²SCAN": 0.39, "PBEsol": 0.398, "RPBE": 0.428}, {"member": "1.13 nm, of V8Si18", "note": "It has moments in r²SCAN, unlike the bulk in these runs. r²SCAN tends to overestimate a metal's moments, so they may be too large or spurious. The methods differ by over half on the largest moment, which is part of their spread.", "r²SCAN": 0.201, "PBEsol": 0.344, "RPBE": 0.28}], "agreement": {"margin": 0.01, "all methods": {"on_each_member's_sign": {"agree": 3, "disagree": 0}, "on_each_pair's_order": {"agree": 3, "disagree": 0}}, "PBEsol against r²SCAN": {"on_each_member's_sign": {"agree": 3, "disagree": 0}, "on_each_pair's_order": {"agree": 3, "disagree": 0}, "mean_difference": -0.0297, "mean_absolute_difference_as_percent_of_the_mean_size": 30.1, "mean_absolute_difference_in_changes_between_members_as_percent_of_their_mean_size": 75.2}, "RPBE against r²SCAN": {"on_each_member's_sign": {"agree": 3, "disagree": 0}, "on_each_pair's_order": {"agree": 3, "disagree": 0}, "mean_difference": 0.0367, "mean_absolute_difference_as_percent_of_the_mean_size": 9.5, "mean_absolute_difference_in_changes_between_members_as_percent_of_their_mean_size": 16.9}}}, {"quantity": "the excess energy over the bulk and any surplus element, for the nominal surface, as a mean of both faces, in J/m²", "methods_and_checks": ["Plane-wave DFT in VASP, for perfect, free-standing cuts through the crystal, relaxed in r²SCAN in their shortest repeat, and scaled to each other method's lattice. Sizes are nominal. The ballistic conductance counts the open channels at 300 K, and isn't a resistivity. It hasn't been checked against measurements."], "members": [{"member": "0.35 nm, of V2Si6", "note": "It has moments in r²SCAN, unlike the bulk in these runs. r²SCAN tends to overestimate a metal's moments, so they may be too large or spurious. The methods differ by over half on the largest moment, which is part of their spread.", "r²SCAN": 1.7, "PBEsol": 1.82, "RPBE": 1.48}, {"member": "0.74 nm, of V5Si12", "r²SCAN": 2.08, "PBEsol": 2.11, "RPBE": 1.78}, {"member": "1.13 nm, of V8Si18", "note": "It has moments in r²SCAN, unlike the bulk in these runs. r²SCAN tends to overestimate a metal's moments, so they may be too large or spurious. The methods differ by over half on the largest moment, which is part of their spread.", "r²SCAN": 2.06, "PBEsol": 2.13, "RPBE": 1.79}], "agreement": {"margin": 0.03, "all methods": {"on_each_member's_sign": {"agree": 3, "disagree": 0}, "on_each_pair's_order": {"agree": 2, "disagree": 0, "too_close_to_tell": 1}}, "PBEsol against r²SCAN": {"on_each_member's_sign": {"agree": 3, "disagree": 0}, "on_each_pair's_order": {"agree": 2, "disagree": 0, "too_close_to_tell": 1}, "mean_difference": 0.0733, "mean_absolute_difference_as_percent_of_the_mean_size": 3.8, "mean_absolute_difference_in_changes_between_members_as_percent_of_their_mean_size": 23.7}, "RPBE against r²SCAN": {"on_each_member's_sign": {"agree": 3, "disagree": 0}, "on_each_pair's_order": {"agree": 2, "disagree": 0, "too_close_to_tell": 1}, "mean_difference": -0.263, "mean_absolute_difference_as_percent_of_the_mean_size": 13.5, "mean_absolute_difference_in_changes_between_members_as_percent_of_their_mean_size": 21.1}}}]}